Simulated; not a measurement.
{"formula": "Ta4Nb4Pd", "space_group": "I4/mmm", "property": "Bader charges", "method": {"name": "r²SCAN, with Bader's analysis of the density", "program": "our DFT code", "known_error": "In our tests on over 100 crystals, our DFT code's and VASP's mean charges of an element differed by 0.01 e in the median, and by about 0.3 e at most, in perchlorates, where our DFT code's match a calculation with all the electrons."}, "notes": ["A Bader charge is not an oxidation state: in a salt it's usually smaller, and in an alloy it also counts how the atoms share the space.", "Our own script averages the atoms' charges, and gives any maximum of the density on a bond between two like atoms of a non-metal or metalloid to those atoms.", "Electrons between the atoms, as in an electride, count as an atom's unless the density has a maximum there.", "The values leave out spin–orbit coupling."], "structure": {"cell": {"a": 9.717, "c": 3.358}, "sites": [["Ta", "8h", 0.3336, 0.3336, 0], ["Nb", "8i", 0.3311, 0, 0], ["Pd", "2a", 0, 0, 0]], "relaxed_in": "r²SCAN", "starting_structure": "a guess, made by putting other elements into another crystal's structure, and relaxing or resizing it with learned potentials"}, "values": {"mean_charges_e": {"Ta": 0.18, "Nb": 0.16, "Pd": -1.34}, "mean_basin_volumes_Å3": {"Ta": 17.7, "Nb": 16.9, "Pd": 19.9}}, "ground_state": {"method": "r²SCAN", "program": "our DFT code", "energy_above_hull_meV_per_atom": 0, "magnetic_order": "none"}, "run_times": {"this_property": ["Our DFT code, r²SCAN single point with Bader charges (9 atoms, 648 k-points): 40 s on 4 vCPUs (AMD EPYC)."]}}